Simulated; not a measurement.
{"formula": "Cs2Sn(PO4)2", "space_group": "P-3", "property": "Bader charges", "method": {"name": "r²SCAN, with Bader's analysis of the density", "program": "our DFT code", "known_error": "In our tests on over 100 crystals, our DFT code's and VASP's mean charges of an element differed by 0.01 e in the median, and by about 0.3 e at most, in perchlorates, where our DFT code's match a calculation with all the electrons."}, "notes": ["Sites are numbered by element in the order of the structure's list, and are given only where an element's atoms differ by 0.05 e or more.", "A Bader charge is not an oxidation state: in a salt it's usually smaller, and in an alloy it also counts how the atoms share the space.", "Our own script averages the atoms' charges, and gives any maximum of the density on a bond between two like atoms of a non-metal or metalloid to those atoms.", "The values leave out spin–orbit coupling.", "The remaining notes are on the crystal's structure and ground state.", "The gap in r²SCAN is typically 20 to 30% too narrow, by our tests."], "values": {"mean_charges_e": {"Cs": 0.89, "Sn": 2.77, "P": 3.88, "O": -1.54}, "charges_of_unlike_sites_e": {"O1": -1.59, "O2": -1.52}, "mean_basin_volumes_Å3": {"Cs": 35.1, "Sn": 9.5, "P": 2.8, "O": 16.1}}, "structure": {"cell": {"a": 5.146, "c": 9.907}, "sites": [["Cs", "2d", "1/3", "2/3", 0.3585], ["Sn", "1a", 0, 0, 0], ["P", "2d", "1/3", "2/3", 0.8302], ["O", "2d", "1/3", "2/3", 0.6768], ["O", "6g", 0.0825, 0.3569, 0.8803]], "relaxed_in": "r²SCAN", "starting_structure": "a guess, made by putting other elements into another crystal's structure, and relaxing or resizing it with learned potentials"}, "ground_state": {"method": "r²SCAN", "program": "our DFT code", "energy_above_hull_meV_per_atom": 0, "magnetic_order": "none"}, "notes_on_the_results": {"notes": ["The basins leave out 6% of the cell, where the density is under 0.001 electrons per bohr³."]}, "run_times": {"this_property": ["Our DFT code, r²SCAN single point with Bader charges (13 atoms, 196 k-points): 27 s on 4 vCPUs (Intel Xeon)."]}}